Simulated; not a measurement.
{"formula": "Al4SnS7", "space_group": "Pc", "property": "orbital make-up of the electronic states", "method": {"name": "r²SCAN, with Löwdin's projections of the states", "program": "our DFT code", "known_error": "In our tests on 61 crystals, our DFT code and VASP agreed within 0.05 eV on a centre and 1 point on a share nine times in ten, but another choice of orbitals often changes a share by 10 to 60% of itself, and typically moves a centre by 0.1 eV, or by 0.3 for an early metal's d and 0.7 for a metal's p."}, "notes": ["Our DFT code projects the states on free atoms' orbitals, made orthogonal by Löwdin's method, and our own script averages over energy, so counts and shares are approximate.", "A shell's centre is the mean energy of the middle 80% of its filled states, over all its element's atoms, and its marks are the means around their 10% and 90% points. Its count includes its share of the bonds, so a formally empty shell has one too.", "Energies are from the valence-band top, and states are counted down to −17 eV. A shell may have gaps between its marks, so its centre is a mean and needn't be a level. Weight in a distant band can pull a mark far out, and the centre too.", "The shares of the highest filled and the lowest empty state are means over any states that are degenerate with them. Those within 0.3 eV can differ, since a flatter band nearby can outweigh that state.", "The rest of the states lies in shells that aren't named, such as most elements' outer s, or in no orbital, as between the atoms.", "These states are calculated without spin–orbit coupling, which would split Sn 5p.", "The remaining notes are on the crystal's structure and ground state.", "The gap in r²SCAN is typically 20 to 30% too narrow, by our tests."], "values": {"filled_shells": {"Al 3p": {"electrons_per_atom": 1.6, "centre_eV": null, "lower_mark_eV": null, "upper_mark_eV": -1.9}, "Sn 5s": {"electrons_per_atom": 1.9, "centre_eV": -4.59, "lower_mark_eV": -7.1, "upper_mark_eV": -0.3}, "Sn 5p": {"electrons_per_atom": 1.6, "centre_eV": null, "lower_mark_eV": null, "upper_mark_eV": -0.4}, "S 3p": {"electrons_per_atom": 4.7, "centre_eV": -2.35, "lower_mark_eV": -5.0, "upper_mark_eV": -0.6}}, "shares_within_0.3_eV_of_the_valence_band_top_percent": {"S 3p": 76, "Sn 5s": 12, "Sn 5p": 7, "Al 3p": 2, "the rest": 3}, "shares_within_0.3_eV_of_the_conduction_band_bottom_percent": {"Sn 5p": 40, "Al 3p": 24, "S 3p": 10, "Sn 5s": 1, "the rest": 25}, "shares_of_the_highest_filled_state_percent": {"S 3p": 63, "Sn 5s": 20, "Sn 5p": 12, "Al 3p": 2, "the rest": 3}, "shares_of_the_lowest_empty_state_percent": {"Al 3p": 39, "Sn 5p": 25, "S 3p": 6, "the rest": 31}}, "structure": {"cell": {"a": 7.304, "b": 6.405, "c": 12.457, "beta": 106.12}, "sites": [["Al", "2a", 0, 0.0602, 0], ["Al", "2a", 0.249, 0.424, 0.5068], ["Al", "2a", 0.3688, 0.2471, 0.2401], ["Al", "2a", 0.5043, 0.0725, 0.0016], ["Sn", "2a", 0.8462, 0.3676, 0.1958], ["S", "2a", 0.0922, 0.0666, 0.1895], ["S", "2a", 0.2184, 0.2433, 0.9328], ["S", "2a", 0.3605, 0.423, 0.6901], ["S", "2a", 0.47, 0.2592, 0.4339], ["S", "2a", 0.5983, 0.0612, 0.1912], ["S", "2a", 0.7328, 0.2526, 0.9565], ["S", "2a", 0.9667, 0.2685, 0.4374]], "relaxed_in": "r²SCAN", "starting_structure": "a guess, made by putting other elements into another crystal's structure, and relaxing or resizing it with learned potentials"}, "ground_state": {"method": "r²SCAN", "program": "our DFT code", "energy_above_hull_meV_per_atom": 0, "magnetic_order": "none"}, "notes_on_the_results": {"notes": ["Part of Al 3p lies far down, among the s bands, which pull its lower mark down to −12.8 eV, and can pull its centre too, which comes out at −6.29 eV, so neither is given as a value.", "Part of Sn 5p lies far down, among the s bands, which pull its lower mark down to −10.3 eV, and can pull its centre too, which comes out at −2.64 eV, so neither is given as a value."]}, "run_times": {"this_property": ["Our DFT code, r²SCAN single point with density of states (24 atoms, 48 k-points, 360-point k-mesh for the density of states): 61 s on 16 vCPUs (AMD EPYC)."]}}